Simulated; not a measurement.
{"formula": "Ba3GdLuS6", "space_group": "R-3c", "property": "orbital make-up of the electronic states", "method": {"name": "r²SCAN+rVV10, with Löwdin's projections of the states", "program": "our DFT code", "known_error": "In our tests on 61 crystals, our DFT code and VASP agreed within 0.05 eV on a centre and 1 point on a share nine times in ten, but another choice of orbitals often changes a share by 10 to 60% of itself, and typically moves a centre by 0.1 eV, or by 0.3 for an early metal's d and 0.7 for a metal's p."}, "notes": ["Our DFT code projects the states on free atoms' orbitals, made orthogonal by Löwdin's method, and our own script averages over energy, so counts and shares are approximate.", "A shell's centre is the mean energy of the middle 80% of its filled states, over all its element's atoms, and its marks are the means around their 10% and 90% points. Its count includes its share of the bonds, so a formally empty shell has one too.", "r²SCAN puts Gd's filled 4f states about 3 eV too high, and its empty ones too low.", "Energies are from the valence-band top, and states are counted down to −12 eV, or −17 for Ba 5p, Gd 5d, Lu 5d and S 3p. A shell may have gaps between its marks, so its centre is a mean and needn't be a level. Weight in a distant band can pull a mark far out, and the centre too.", "The shares of the highest filled and the lowest empty state are means over any states that are degenerate with them. Those within 0.3 eV can differ, since a flatter band nearby can outweigh that state.", "The rest of the states lies in shells that aren't named, such as most elements' outer s, or in no orbital, as between the atoms. Most metals' empty p shells aren't projected on, so their neighbours' counts and shares take in part of that weight.", "The empty d shell of Ba is projected on for the shares, and not for the counts.", "The d shells of Ba, Gd and Lu are wide enough to take in part of the neighbours' states, so their weight in the filled states can be too high.", "r²SCAN puts Lu's filled 4f levels too high, so their centre is too shallow.", "The remaining notes are on the crystal's structure and ground state.", "The gap in r²SCAN+rVV10 is typically 20 to 30% too narrow, by our tests.", "r²SCAN+rVV10 can choose the wrong magnetic order, or give one to a crystal that really has none."], "caution": "The crystal's structure or ground state is in some doubt; see the notes after the results.", "structure": {"cell": {"a": 12.154, "c": 14.005}, "sites": [["Ba", "18e", 0.3768, 0, 0.25], ["Gd", "6a", 0, 0, 0.25], ["Lu", "6b", 0, 0, 0], ["S", "36f", 0.0242, 0.1824, 0.3832]], "relaxed_in": "r²SCAN+rVV10", "starting_structure": "a guess, made by putting other elements into another crystal's structure, and relaxing or resizing it with learned potentials"}, "values": {"filled_shells": {"Ba 5p": {"electrons_per_atom": 6.0, "centre_eV": -11.84, "lower_mark_eV": -12.5, "upper_mark_eV": -10.7}, "Gd 5d": {"electrons_per_atom": 1.8, "centre_eV": null, "lower_mark_eV": null, "upper_mark_eV": -0.8}, "Gd 4f": {"electrons_per_atom": 7.1, "centre_eV": -4.0, "lower_mark_eV": -4.0, "upper_mark_eV": -4.0}, "Lu 5d": {"electrons_per_atom": 2.0, "centre_eV": null, "lower_mark_eV": null, "upper_mark_eV": -1.1}, "Lu 4f": {"electrons_per_atom": 14.0, "centre_eV": -3.25, "lower_mark_eV": -3.3, "upper_mark_eV": -3.2}, "S 3p": {"electrons_per_atom": 5.1, "centre_eV": -1.46, "lower_mark_eV": -2.7, "upper_mark_eV": -0.4}}, "shares_within_0.3_eV_of_the_valence_band_top_percent": {"S 3p": 90, "Ba 5d": 3, "Gd 5d": 2, "Lu 4f": 1, "Gd 4f": 1, "the rest": 3}, "shares_within_0.3_eV_of_the_conduction_band_bottom_percent": {"Gd 5d": 40, "Lu 5d": 21, "Ba 5d": 19, "S 3p": 8, "Gd 4f": 1, "the rest": 10}, "shares_of_the_highest_filled_state_percent": {"S 3p": 95, "Lu 4f": 1, "Ba 5d": 1, "the rest": 2}, "shares_of_the_lowest_empty_state_percent": {"Gd 5d": 42, "Lu 5d": 23, "Ba 5d": 17, "S 3p": 6, "the rest": 12}, "other_spins_edge_below_the_valence_band_top_eV": 0.05, "other_spins_edge_above_the_conduction_band_bottom_eV": 0.24, "top_and_bottom_have_opposite_spins": false}, "ground_state": {"method": "r²SCAN+rVV10", "program": "our DFT code", "energy_above_hull_meV_per_atom": 0, "magnetic_order": "ferromagnetic", "kind_of_order_is_decided_in_this_method": false}, "notes_on_the_results": {"notes": ["Part of Gd 5d lies far down, among the s bands, which pull its lower mark down to −11.2 eV, and can pull its centre too, which comes out at −2.96 eV, so neither is given as a value.", "Part of Lu 5d lies far down, among the s bands, which pull its lower mark down to −11.4 eV, and can pull its centre too, which comes out at −3.63 eV, so neither is given as a value.", "The highest energy at which Ba 5p holds most of the states is −11.42 eV, with no empty range between that and the next filled states.", "These states are calculated without spin–orbit coupling, which would split Ba 5p, Gd 4f and Lu 4f.", "The remaining notes are on the crystal's structure and ground state.", "The magnetic order is undecided, since the lowest states are too close to rank with confidence. The spins lie 7.0 Å or more apart and hardly couple, so they would be paramagnetic at all but the lowest temperatures.", "The gap depends on the order: in r²SCAN+rVV10 and on the same k-points, another state, with opposed spins and no net moment, has a gap that is 0.15 eV wider."]}, "run_times": {"this_property": ["Our DFT code, r²SCAN+rVV10 single point with density of states, 2 runs (22 atoms, 3×3×3 k-mesh, 7×7×7 k-mesh for the density of states, spin-polarised): 90 s to 2.2 min each on 16 vCPUs (Intel Xeon).", "Of these, the runs added for the analysis of the shells (methods run: r²SCAN+rVV10) used 35 vCPU-minutes.", "Of these, the runs added for the analysis of the band edges (methods run: r²SCAN+rVV10) used 24 vCPU-minutes.", "A calculation may also rest on runs that weren't added for it."]}}